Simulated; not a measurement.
{"formula": "Y3Pt4In2", "space_group": "C2/m", "property": "plasma frequency and Fermi velocity", "method": {"name": "r²SCAN", "program": "The DFT code and BoltzTraP2 26.3.1", "known_error": "In our tests on 28 metals, its plasma frequencies missed the measured ones by 13% in the median and were mostly too high, most of all in the magnets Fe and FeSn, at 1.7 and 2.6 times the measured."}, "notes": ["BoltzTraP2 interpolated the bands from 2249 irreducible k-points. The sums over the Fermi surface are at 300 K, without spin–orbit coupling. The plasma frequency is Drude's, unscreened. All electrons are taken to have one mean free path λ, which isn't calculated. Correlations that make electrons heavier are left out."], "caution": "The crystal's structure or ground state is in some doubt; see the notes after the results.", "values": {"plasma_frequency_eV": 3.91, "rms_fermi_velocity_1e5_m_per_s": 4.95, "resistivity_times_mean_free_path_1e-16_ohm_m2": 17.0, "lowest_plasma_frequency_eV": 2.83, "highest_plasma_frequency_eV": 4.87, "resistivity_times_mean_free_path_along_best_axis_1e-16_ohm_m2": 12.1, "resistivity_times_mean_free_path_along_worst_axis_1e-16_ohm_m2": 28.9}, "structure": {"cell": {"a": 9.839, "b": 4.404, "c": 9.02, "beta": 93.24}, "sites": [["Y", "2a", 0, 0, 0], ["Y", "4i", 0.3734, 0, 0.6115], ["Pt", "4i", 0.0836, 0, 0.6233], ["Pt", "4i", 0.2977, 0, 0.9102], ["In", "4i", 0.3271, 0, 0.2146]], "relaxed_in": "r²SCAN", "starting_structure": "a guess, made by putting other elements into a known structure and scaling its cell"}, "ground_state": {"method": "r²SCAN", "program": "dft", "energy_above_hull_meV_per_atom": 90, "magnetic_order": "none"}, "notes_on_the_results": {"notes": ["The plasma frequency is 4.87 eV along b, 3.77 at 19° from the normal to the ab plane and 2.83 at 19° from a, with a root mean square of 3.91. On their own k-mesh, these sums have 0.52 states per eV and atom at the Fermi level.", "The resistivity times λ is 12.1 × 10⁻¹⁶ Ω m² along b, 16.8 at 20° from the normal to the ab plane and 28.9 at 20° from a, with a harmonic mean of 17.0.", "The remaining notes are on the crystal's structure and ground state.", "The crystal's relaxation moved far from the starting structure."]}, "run_times": {"this_property": ["r²SCAN single point with band energies, 8 runs (9 atoms, 240 k-points): from 9 s (bands at 124 k-points) to 33 s (bands at 1,124 k-points) on 16 vCPUs, summing to 2.9 min.", "BoltzTraP2, band interpolation and Boltzmann transport, 4 runs (9 atoms, 6 bands): from 4 s (124 irreducible k-points) to 26 s (2,249 irreducible k-points) on 4 vCPUs (AMD EPYC), summing to 41 s.", "Together these used 48 vCPU-minutes."]}}